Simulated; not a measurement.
{"series": "Selective deposition: TaCl₅ [tantalum pentachloride] on a layer of SiMe₃(NMe₂) [(dimethylamino)trimethylsilane] on each surface", "what_changes": "the surface", "about": "These values are gathered from the members' own records, and the series may have further members that aren't given here. A pair of members is compared in the methods that have both. The methods disagree on it if two put it in opposite orders, each by more than any stated margin, and it's otherwise too close to tell if one is within that margin. Signs are counted likewise. A percentage is null where the mean size is within the margin. Agreement between methods doesn't show that they're right.", "quantities": [{"quantity": "the whole precursor's adsorption energy on the full layer, in eV", "methods_and_checks": ["Plane-wave PAW DFT on slabs in the DFT code. Learned potentials proposed the structures, r²SCAN+rVV10 converged them, and any other method is a single point on those. Energies have no zero-point terms. Each member has the fastest of its searched reactions, by transition-state theory at 250 °C and 10 Pa, so the sort can change along the series. A product can fall back until its by-product leaves, or until a further step uses it up, which is assumed to take a second. An H atom that splits off an arriving molecule on a metal is assumed not to return. The layer is one packing in a small periodic cell, on an ideal slab, and a missing molecule repeats in every cell. A real layer has a range of gaps, and boundaries and dirt, and can spread aside to make room. A co-reactant can also change it, as by hydrolysing a silane's remaining ligands. So these numbers don't say whether a real film grows. No barrier in a layer has been checked against a measurement. Forty cases on layers were searched again, from another seed and with twice the effort. In r²SCAN+rVV10, 76 bound states moved by 0.06 eV on average (5% of the binding), and three were lower by 0.2 to 0.9 eV. 126 reactions' tops moved by 0.15 eV (13% of their mean distance from the gas's level): 12 were lower by 0.2 to 1.3 eV, and 14 higher by 0.2 to 1.0. So the fastest rate at 250 °C moved over a hundredfold on 17 of 75 faces. Both searches share their potentials and their rules for sites, and can miss the same path. These are calculated steps on ideal slabs, and no forecast of whether or where a film grows, even where the methods agree. A rule that we built on such steps called 22 of 50 published cases of selective deposition rightly (44%), where always saying “no selectivity” gets 25."], "members": [{"member": "amorphous SiO₂ with 4.1 OH per nm²", "r²SCAN+rVV10": -0.53, "rev-vdW-DF2": -0.48, "optB88-vdW": -0.73, "HSE06-D3(BJ)": -0.69, "ωB97M-V": -0.62}, {"member": "bare Mo(110)", "r²SCAN+rVV10": -1.14, "rev-vdW-DF2": -0.8, "optB88-vdW": -1.0}, {"member": "bare Ru(0001)", "note": "It binds more strongly beyond a barrier to its entry. It's held by a transfer of charge, with no bond, and so this depends on its coverage.", "r²SCAN+rVV10": -0.85, "rev-vdW-DF2": -0.72, "optB88-vdW": -0.91}, {"member": "methylated amorphous SiO₂ (a model of SiOCH), with 2.8 Si–CH₃ and 1.4 OH per nm²", "r²SCAN+rVV10": -0.52, "rev-vdW-DF2": -0.45, "optB88-vdW": -0.71, "HSE06-D3(BJ)": -0.73, "ωB97M-V": -0.59}]}, {"quantity": "the energy of the fastest reaction's top on the full layer, from the reactants, in eV", "methods_and_checks": ["Plane-wave PAW DFT on slabs in the DFT code. Learned potentials proposed the structures, r²SCAN+rVV10 converged them, and any other method is a single point on those. Energies have no zero-point terms. Each member has the fastest of its searched reactions, by transition-state theory at 250 °C and 10 Pa, so the sort can change along the series. A product can fall back until its by-product leaves, or until a further step uses it up, which is assumed to take a second. An H atom that splits off an arriving molecule on a metal is assumed not to return. The layer is one packing in a small periodic cell, on an ideal slab, and a missing molecule repeats in every cell. A real layer has a range of gaps, and boundaries and dirt, and can spread aside to make room. A co-reactant can also change it, as by hydrolysing a silane's remaining ligands. So these numbers don't say whether a real film grows. No barrier in a layer has been checked against a measurement. Forty cases on layers were searched again, from another seed and with twice the effort. In r²SCAN+rVV10, 76 bound states moved by 0.06 eV on average (5% of the binding), and three were lower by 0.2 to 0.9 eV. 126 reactions' tops moved by 0.15 eV (13% of their mean distance from the gas's level): 12 were lower by 0.2 to 1.3 eV, and 14 higher by 0.2 to 1.0. So the fastest rate at 250 °C moved over a hundredfold on 17 of 75 faces. Both searches share their potentials and their rules for sites, and can miss the same path. These are calculated steps on ideal slabs, and no forecast of whether or where a film grows, even where the methods agree. A rule that we built on such steps called 22 of 50 published cases of selective deposition rightly (44%), where always saying “no selectivity” gets 25."], "members": [{"member": "amorphous SiO₂ with 4.1 OH per nm²", "note": "O–[C₃H₉Si]* + TaCl₅ → O–TaCl₄* + [C₃H₉Si]Cl, where the inhibitor's group is in square brackets.", "r²SCAN+rVV10": 1.06, "rev-vdW-DF2": 1.2, "optB88-vdW": 0.83, "HSE06-D3(BJ)": 0.94, "ωB97M-V": 0.78}, {"member": "bare Mo(110)", "note": "[C₅H₁₄NSi]* + TaCl₅ → Cl* + [C₅H₁₄NSi]TaCl₄*, where the inhibitor's group is in square brackets. It's taken to have no barrier, which DFT didn't test."}, {"member": "methylated amorphous SiO₂ (a model of SiOCH), with 2.8 Si–CH₃ and 1.4 OH per nm²", "note": "O–[C₃H₉Si]* + TaCl₅ → O–TaCl₄* + [C₃H₉Si]Cl, where the inhibitor's group is in square brackets.", "rev-vdW-DF2": 1.26, "optB88-vdW": 1.01, "HSE06-D3(BJ)": 1.16, "ωB97M-V": 0.99}]}, {"quantity": "the whole precursor's adsorption energy on the layer with one molecule missing, in eV", "methods_and_checks": ["Plane-wave PAW DFT on slabs in the DFT code. Learned potentials proposed the structures, r²SCAN+rVV10 converged them, and any other method is a single point on those. Energies have no zero-point terms. Each member has the fastest of its searched reactions, by transition-state theory at 250 °C and 10 Pa, so the sort can change along the series. A product can fall back until its by-product leaves, or until a further step uses it up, which is assumed to take a second. An H atom that splits off an arriving molecule on a metal is assumed not to return. The layer is one packing in a small periodic cell, on an ideal slab, and a missing molecule repeats in every cell. A real layer has a range of gaps, and boundaries and dirt, and can spread aside to make room. A co-reactant can also change it, as by hydrolysing a silane's remaining ligands. So these numbers don't say whether a real film grows. No barrier in a layer has been checked against a measurement. Forty cases on layers were searched again, from another seed and with twice the effort. In r²SCAN+rVV10, 76 bound states moved by 0.06 eV on average (5% of the binding), and three were lower by 0.2 to 0.9 eV. 126 reactions' tops moved by 0.15 eV (13% of their mean distance from the gas's level): 12 were lower by 0.2 to 1.3 eV, and 14 higher by 0.2 to 1.0. So the fastest rate at 250 °C moved over a hundredfold on 17 of 75 faces. Both searches share their potentials and their rules for sites, and can miss the same path. These are calculated steps on ideal slabs, and no forecast of whether or where a film grows, even where the methods agree. A rule that we built on such steps called 22 of 50 published cases of selective deposition rightly (44%), where always saying “no selectivity” gets 25."], "members": [{"member": "amorphous SiO₂ with 4.1 OH per nm²", "r²SCAN+rVV10": -0.85, "rev-vdW-DF2": -0.63, "optB88-vdW": -0.92, "HSE06-D3(BJ)": -0.94, "ωB97M-V": -0.97}, {"member": "bare Mo(110)", "r²SCAN+rVV10": -4.93, "rev-vdW-DF2": -4.48, "optB88-vdW": -4.46}, {"member": "bare Ru(0001)", "r²SCAN+rVV10": -4.31, "rev-vdW-DF2": -3.7, "optB88-vdW": -3.67}]}, {"quantity": "the energy of the fastest reaction's top on the layer with one molecule missing, from the reactants, in eV", "methods_and_checks": ["Plane-wave PAW DFT on slabs in the DFT code. Learned potentials proposed the structures, r²SCAN+rVV10 converged them, and any other method is a single point on those. Energies have no zero-point terms. Each member has the fastest of its searched reactions, by transition-state theory at 250 °C and 10 Pa, so the sort can change along the series. A product can fall back until its by-product leaves, or until a further step uses it up, which is assumed to take a second. An H atom that splits off an arriving molecule on a metal is assumed not to return. The layer is one packing in a small periodic cell, on an ideal slab, and a missing molecule repeats in every cell. A real layer has a range of gaps, and boundaries and dirt, and can spread aside to make room. A co-reactant can also change it, as by hydrolysing a silane's remaining ligands. So these numbers don't say whether a real film grows. No barrier in a layer has been checked against a measurement. Forty cases on layers were searched again, from another seed and with twice the effort. In r²SCAN+rVV10, 76 bound states moved by 0.06 eV on average (5% of the binding), and three were lower by 0.2 to 0.9 eV. 126 reactions' tops moved by 0.15 eV (13% of their mean distance from the gas's level): 12 were lower by 0.2 to 1.3 eV, and 14 higher by 0.2 to 1.0. So the fastest rate at 250 °C moved over a hundredfold on 17 of 75 faces. Both searches share their potentials and their rules for sites, and can miss the same path. These are calculated steps on ideal slabs, and no forecast of whether or where a film grows, even where the methods agree. A rule that we built on such steps called 22 of 50 published cases of selective deposition rightly (44%), where always saying “no selectivity” gets 25."], "members": [{"member": "amorphous SiO₂ with 4.1 OH per nm²", "note": "O–H* + TaCl₅ → O–TaCl₄* + HCl.", "r²SCAN+rVV10": 0.0, "rev-vdW-DF2": 0.18, "optB88-vdW": -0.1, "HSE06-D3(BJ)": -0.05, "ωB97M-V": -0.03}, {"member": "bare Mo(110)", "note": "TaCl₅ → its products* (Ta–Cl parted). It's taken to have no barrier, which DFT didn't test."}, {"member": "bare Ru(0001)", "note": "TaCl₅ → TaCl₄* + Cl*.", "r²SCAN+rVV10": -4.07, "rev-vdW-DF2": -3.48, "optB88-vdW": -3.48}]}]}